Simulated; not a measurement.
{"formula": "LaZn2Ge", "space_group": "P4/mmm", "property": "Bader charges", "method": {"name": "r²SCAN, with Bader's analysis of the density", "program": "our DFT code", "known_error": "In our tests on over 100 crystals, our DFT code's and VASP's mean charges of an element differed by 0.01 e in the median, and by about 0.3 e at most, in perchlorates, where our DFT code's match a calculation with all the electrons."}, "notes": ["A Bader charge is not an oxidation state: in a salt it's usually smaller, and in an alloy it also counts how the atoms share the space.", "Our own script averages the atoms' charges, and gives any maximum of the density on a bond between two like atoms of a non-metal or metalloid to those atoms.", "Electrons between the atoms, as in an electride, count as an atom's unless the density has a maximum there."], "values": {"mean_charges_e": {"La": 1.3, "Zn": -0.21, "Ge": -0.87}, "mean_basin_volumes_Å3": {"La": 21.6, "Zn": 19.9, "Ge": 25.3}}, "structure": {"cell": {"a": 4.333, "c": 4.622}, "sites": [["La", "1a", 0, 0, 0], ["Zn", "2e", 0, 0.5, 0.5], ["Ge", "1c", 0.5, 0.5, 0]], "relaxed_in": "r²SCAN", "starting_structure": "a guess, made by putting other elements into a known structure and scaling its cell"}, "ground_state": {"method": "r²SCAN", "program": "our DFT code", "energy_above_hull_meV_per_atom": 334, "magnetic_order": "none"}, "run_times": {"this_property": ["Our DFT code, r²SCAN single point with Bader charges (4 atoms, 2,420 k-points): 19 s on 4 vCPUs (AMD EPYC)."]}}